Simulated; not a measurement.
{"formula": "Sr3Au5", "space_group": "Cmcm", "property": "plasma frequency and Fermi velocity", "method": {"name": "r²SCAN", "program": "The DFT code and BoltzTraP2 26.3.1", "known_error": "In our tests on 28 metals, its plasma frequencies missed the measured ones by 13% in the median and were mostly too high, most of all in the magnets Fe and FeSn, at 1.7 and 2.6 times the measured."}, "notes": ["BoltzTraP2 interpolated the bands from 620 irreducible k-points. The sums over the Fermi surface are at 300 K, without spin–orbit coupling. The plasma frequency is Drude's, unscreened. All electrons are taken to have one mean free path λ, which isn't calculated. Correlations that make electrons heavier are left out."], "values": {"plasma_frequency_eV": 3.1, "rms_fermi_velocity_1e5_m_per_s": 5.59, "resistivity_times_mean_free_path_1e-16_ohm_m2": 30.9, "lowest_plasma_frequency_eV": 2.51, "highest_plasma_frequency_eV": 3.46, "resistivity_times_mean_free_path_along_best_axis_1e-16_ohm_m2": 26.1, "resistivity_times_mean_free_path_along_worst_axis_1e-16_ohm_m2": 44.1}, "structure": {"cell": {"a": 4.613, "b": 11.314, "c": 16.134}, "sites": [["Sr", "4c", 0, 0.1297, 0.25], ["Sr", "8f", 0, 0.4011, 0.0974], ["Au", "4c", 0, 0.8485, 0.25], ["Au", "8f", 0, 0.1057, 0.0433], ["Au", "8f", 0, 0.301, 0.6118]], "relaxed_in": "r²SCAN", "starting_structure": "a guess, made by putting other elements into another crystal's structure, and relaxing or resizing it with learned potentials"}, "ground_state": {"method": "r²SCAN", "program": "dft", "energy_above_hull_meV_per_atom": 3, "magnetic_order": "none"}, "notes_on_the_results": {"notes": ["The plasma frequency is 3.46 eV along c, 3.24 along a and 2.51 along b, with a root mean square of 3.10. On their own k-mesh, these sums have 0.31 states per eV and atom at the Fermi level.", "The resistivity times λ is 26.1 × 10⁻¹⁶ Ω m² along a, 27.7 along c and 44.1 along b, with a harmonic mean of 30.9."]}, "run_times": {"this_property": ["r²SCAN single point with band energies, 7 runs (16 atoms, 120 k-points): from 10 s (bands at 42 k-points) to 2.1 min (bands at 320 k-points) on 16 vCPUs, summing to 8.3 min.", "BoltzTraP2, band interpolation and Boltzmann transport, 4 runs (16 atoms, 7 bands): from 3 s (42 irreducible k-points) to 4 s (620 irreducible k-points) on 4 vCPUs (Intel Xeon), summing to 14 s.", "Together these used 2.2 vCPU-hours."]}}